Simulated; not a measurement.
{"formula": "Ca5Mo2N7", "space_group": "P-1", "property": "effective masses", "method": {"name": "r²SCAN without spin–orbit coupling or phonons, as the bare bands' conductivity masses, averaged over each edge's carriers at 300 K", "program": "The DFT code and BoltzTraP2 26.3.1", "known_error": "We have no test on bands as narrow as its holes', whose masses depend strongly on the functional, and whose real carriers often hop as small polarons, while in our tests the electrons' masses of 12 semiconductors were 8% off HSE06's."}, "notes": ["A carrier's mass is the harmonic mean over directions.", "The distance to the next band is the least at one k-point, among the states within 0.1 eV of the edge.", "Coordinates of k are in the reciprocal axes of the conventional cell.", "The remaining notes are on the crystal's structure and ground state.", "The gap in r²SCAN is typically 20 to 30% too narrow, by our tests."], "values": {"electron_mass_mₑ": 2.4, "electron_masses_by_direction_mₑ": {"at 18° from b": 1.5, "at 15° from a": 2.2, "at 8° from the normal to the ab plane": 10}, "electron_density_of_states_mass_mₑ": 3.0, "effective_density_of_conduction_states_at_300_K_per_cm3": 1.3e+20, "conduction_bottom_at": "zone-boundary point k = (0.5, 0, 0.5)", "distance_to_the_next_conduction_band_eV": 0.07, "hole_mass_mₑ": 5.0, "hole_masses_by_direction_mₑ": {"at 4° from a": 2.6, "at 2° from b": 6.2, "at 4° from the normal to the ab plane": 22}, "hole_density_of_states_mass_mₑ": 6.4, "effective_density_of_valence_states_at_300_K_per_cm3": 4e+20, "valence_top_at": "zone-boundary point k = (0.5, 0, 0)", "distance_to_the_next_valence_band_eV": 1.28}, "structure": {"cell": {"a": 6.145, "b": 8.923, "c": 8.942, "alpha": 63.99, "beta": 84.44, "gamma": 88.69}, "sites": [["Ca", "2i", 0.0974, 0.2081, 0.4298], ["Ca", "2i", 0.2065, 0.4211, 0.6431], ["Ca", "2i", 0.2446, 0.0168, 0.043], ["Ca", "2i", 0.3291, 0.6003, 0.1837], ["Ca", "2i", 0.4027, 0.8483, 0.7467], ["Mo", "2i", 0.0846, 0.3509, 0.0253], ["Mo", "2i", 0.3756, 0.7874, 0.4211], ["N", "2i", 0.0129, 0.5497, 0.8165], ["N", "2i", 0.0916, 0.8197, 0.9591], ["N", "2i", 0.134, 0.6756, 0.4015], ["N", "2i", 0.2619, 0.9516, 0.4759], ["N", "2i", 0.3685, 0.291, 0.0296], ["N", "2i", 0.4569, 0.1226, 0.7834], ["N", "2i", 0.457, 0.3579, 0.4117]], "relaxed_in": "r²SCAN", "starting_structure": "a guess, made by putting other elements into another crystal's structure, and relaxing or resizing it with learned potentials"}, "ground_state": {"method": "r²SCAN", "program": "dft", "energy_above_hull_meV_per_atom": 11, "magnetic_order": "none"}, "notes_on_the_results": {"notes": ["The valence band comes within 0.02 eV of its top at the zone-boundary point k = (0.5, 0, 0.5) too."]}, "run_times": {"this_property": ["r²SCAN single point with band energies, 6 runs (28 atoms, 36 k-points): from 8 s (bands at 1 k-point) to 43 s (bands at 320 k-points) on 16 vCPUs (AMD EPYC), summing to 3.1 min.", "BoltzTraP2, band interpolation and Boltzmann transport (28 atoms, 5 bands, 520 irreducible k-points): 6 s on 4 vCPUs (Intel Xeon).", "Together these used 50 vCPU-minutes."]}}